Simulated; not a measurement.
{"property": "energy of slip along a plane", "host": "Ge", "host_structure": "diamond-cubic", "slip": "slip by 1/2[1 -1 0] on (1 1 1), in the shuffle set", "condition": "+2% of biaxial strain", "series": ["The slip by 1/2[1 -1 0] on (1 1 1), in the shuffle set in diamond-cubic Ge, by biaxial strain"], "definition": "It's the generalised stacking-fault energy: the excess over the perfect crystal, for each unit of area, as the crystal above a plane slips on that below. Its highest value is the unstable fault energy, and isn't a dislocation's Peierls barrier. On the straight path the atoms and the cell relax only along the normal. Its second half mirrors its first. On the free path they also relax sideways, at right angles to the vector. No atom relaxes along the vector, and the plane keeps its smallest cell, so a lower route may exist. The strain lies in the fault's plane, and the crystal is free along the normal.", "method": "r²SCAN, with plane waves and PAW, in a leaning periodic cell of 14 atoms with no vacuum, and one slip plane in its 23 Å. The learned potential PET-MAD mapped 165 shifts, up to 1.4 Å to either side of the straight path, in the unstrained neutral crystal. Its lowest route gave the free path's starts. The plane waves faded out smoothly about a cutoff of 360 eV, with Gaussian smearing of 0.05 eV, and energies are taken to zero width. It was relaxed on 7×7×1 k-points, and its energy is on 11×11×1. The DFT code's search for lower electronic states ran on each final structure, and included magnetic ones. HSE06, PBEsol and LDA repeated the highest points as single points on r²SCAN's structures, at 300, 300 and 300 eV. The structures were scaled by 1.000 for PBEsol and 0.991 for LDA, which brings the pure host to that functional's own volume. HSE06 took the coarser mesh, and its energies add r²SCAN's change from that to the finer one. There is no spin–orbit coupling, and no vibration or temperature. Neighbours are listed out to 3.00 Å, or to 1.22 times the nearest one's distance if that is more.", "known_errors": "The energy of slip hasn't been checked against measurements. Cells half as long again moved six curves' tops by 0.3% on average. A search on a wider grid, with about four times the points, found no lower unbroken path for any of 20 curves drawn at random. The effect of strain or of carriers hasn't been checked against measurements.", "geometry_r2SCAN": {"vector_in_the_printed_cells_ang": [2.047, -3.546, 0.0], "its_length_ang": 4.094, "gap_between_the_atomic_planes_ang": 2.463}, "straight_path": {"highest_energy_mJ_per_m2": {"r2SCAN": 1534, "HSE06": 1621, "PBEsol": 1251, "LDA": 1298}, "agreement": "The methods agree on the sign. They span 370, or 26% of their mean size.", "its_share_of_the_vector": 0.5, "steepest_slope_r2SCAN_GPa": 12.95, "curve_r2SCAN": {"share_of_the_vector": [0.071, 0.143, 0.214, 0.286, 0.357, 0.429, 0.5], "energy_mJ_per_m2": [41.6, 174, 396, 703, 1072, 1398, 1534], "restoring_stress_GPa": [3.01, 6.07, 9.09, 11.82, 12.89, 8.56, 0.0], "expansion_along_the_normal_ang": [0.0, 0.0, -0.01, 0.0, 0.04, 0.1, 0.12], "gap_on_the_mesh_eV": [0.22, 0.22, 0.21, 0.14, 0.0, 0.0, 0.0], "shortest_distance_across_the_plane_ang": ["Ge–Ge 2.47", "Ge–Ge 2.49", "Ge–Ge 2.53", "Ge–Ge 2.60", "Ge–Ge 2.72", "Ge–Ge 2.90", "Ge–Ge 3.11"]}, "at_the_highest_point_r2SCAN": {"on_the_coarser_mesh_mJ_per_m2": 1589, "nearest_inequivalent_atoms": [{"element": "Ge", "height_ang": -5.33, "neighbours_ang": "1 Ge at 2.466, 3 Ge at 2.494", "bader_charge_e": 0.0}, {"element": "Ge", "height_ang": -4.54, "neighbours_ang": "1 Ge at 2.483, 3 Ge at 2.494", "bader_charge_e": -0.01}, {"element": "Ge", "height_ang": -2.05, "neighbours_ang": "1 Ge at 2.483, 3 Ge at 2.523", "bader_charge_e": 0.02}, {"element": "Ge", "height_ang": -1.17, "neighbours_ang": "3 Ge at 2.523", "bader_charge_e": -0.01}], "cell_ang": [[4.094, 0.0, 0.0], [2.047, 3.546, 0.0], [-1.024, -0.591, 22.921]], "atoms_ang": ["Ge 2.047 1.182 1.162", "Ge 4.094 2.364 1.960", "Ge 4.094 2.364 4.426", "Ge 0.000 0.000 5.222", "Ge 0.000 0.000 7.706", "Ge 2.047 1.182 8.588", "Ge 5.118 2.955 10.934", "Ge 1.024 0.591 11.816", "Ge 1.024 0.591 14.299", "Ge 3.071 1.773 15.096", "Ge 3.071 1.773 17.562", "Ge 5.118 2.955 18.359", "Ge 5.118 2.955 20.822", "Ge 1.024 0.591 21.621"]}}, "free_path": {"highest_energy_mJ_per_m2": {"r2SCAN": 1470, "HSE06": 1568, "PBEsol": 1174, "LDA": 1216}, "agreement": "The methods agree on the sign. They span 394, or 29% of their mean size.", "its_share_of_the_vector": 0.5, "curve_r2SCAN": {"share_of_the_vector": [0.071, 0.143, 0.214, 0.286, 0.357, 0.429, 0.5, 0.571, 0.643, 0.714, 0.786, 0.857, 0.929], "energy_mJ_per_m2": [41.5, 173, 392, 692, 1048, 1347, 1470, 1347, 1048, 692, 392, 173, 41.5], "restoring_stress_GPa": [3.0, 6.01, 8.94, 11.49, 11.99, 7.61, 0.0, -7.61, -11.99, -11.49, -8.94, -6.01, -3.0], "expansion_along_the_normal_ang": [0.0, 0.0, -0.01, -0.01, 0.02, 0.07, 0.08, 0.07, 0.02, -0.01, -0.01, 0.0, 0.0], "move_to_the_side_ang": [-0.01, -0.04, -0.1, -0.17, -0.31, -0.45, -0.58, -0.45, -0.31, -0.17, -0.1, -0.04, -0.01], "gap_on_the_mesh_eV": [0.22, 0.23, 0.21, 0.14, 0.0, 0.0, 0.0, 0.0, 0.0, 0.14, 0.21, 0.23, 0.22], "shortest_distance_across_the_plane_ang": ["Ge–Ge 2.47", "Ge–Ge 2.49", "Ge–Ge 2.53", "Ge–Ge 2.60", "Ge–Ge 2.71", "Ge–Ge 2.87", "Ge–Ge 3.03", "Ge–Ge 2.87", "Ge–Ge 2.71", "Ge–Ge 2.60", "Ge–Ge 2.53", "Ge–Ge 2.49", "Ge–Ge 2.47"]}, "at_the_highest_point_r2SCAN": {"on_the_coarser_mesh_mJ_per_m2": 1518, "nearest_inequivalent_atoms": [{"element": "Ge", "height_ang": -5.31, "neighbours_ang": "1 Ge at 2.465, 3 Ge at 2.497", "bader_charge_e": 0.0}, {"element": "Ge", "height_ang": -4.5, "neighbours_ang": "1 Ge at 2.473, 3 Ge at 2.497", "bader_charge_e": -0.01}, {"element": "Ge", "height_ang": -2.03, "neighbours_ang": "1 Ge at 2.473, 1 Ge at 2.495, 2 Ge at 2.558", "bader_charge_e": 0.02}, {"element": "Ge", "height_ang": -1.11, "neighbours_ang": "1 Ge at 2.495, 2 Ge at 2.558, 2 Ge at 3.033", "bader_charge_e": -0.01}, {"element": "Ge", "height_ang": 2.03, "neighbours_ang": "1 Ge at 2.473, 1 Ge at 2.495, 2 Ge at 2.559", "bader_charge_e": 0.02}], "cell_ang": [[4.094, 0.0, 0.0], [2.047, 3.546, 0.0], [-1.528, -0.882, 22.872]], "atoms_ang": ["Ge 2.054 1.186 1.189", "Ge 4.101 2.367 1.989", "Ge 4.127 2.383 4.454", "Ge 0.032 0.018 5.260", "Ge -0.083 -0.048 7.730", "Ge 1.925 1.112 8.651", "Ge 4.751 2.743 10.871", "Ge 0.618 0.357 11.792", "Ge 0.504 0.291 14.262", "Ge 2.549 1.472 15.069", "Ge 2.576 1.487 17.534", "Ge 4.622 2.669 18.334", "Ge 4.621 2.668 20.797", "Ge 0.527 0.304 21.598"]}}, "perfect_crystal_r2SCAN": {"space_group": "Fd-3m (227)", "unstrained_cell_to_which_the_indices_refer": {"a_ang": 5.677, "b_ang": 5.677, "c_ang": 5.677, "alpha": 90.0, "beta": 90.0, "gamma": 90.0}, "bulk_modulus_at_fixed_shape_and_sites_GPa": 72, "unstrained_gap_eV": 0.36, "stress_xx_yy_zz_GPa_tension_positive": [3.2, 3.2, 0.0], "atoms": [{"element": "Ge", "neighbours_ang": "1 Ge at 2.463, 3 Ge at 2.493", "bader_charge_e": 0.0}]}, "run_times": ["r²SCAN relaxation of the perfect crystal, in the DFT code (2 atoms): 8 s on 8 vCPUs (AMD EPYC).", "a search of paths of slip on the learned potential PET-MAD (8 atoms): 25 s on 16 vCPUs (AMD EPYC).", "r²SCAN single points of the perfect crystal, in the DFT code (14 atoms): 55 s on 8 vCPUs (AMD EPYC).", "r²SCAN relaxations and single points along a slip, in the DFT code, 3 runs (14 atoms): 32 to 461 s each on 16 vCPUs (AMD EPYC).", "HSE06 single points on r²SCAN's structures, in the DFT code (14 atoms): 20 s on one H200.", "PBEsol search for the perfect crystal's volume, in the DFT code (2 atoms): 3 s on 8 vCPUs (AMD EPYC).", "PBEsol single points on r²SCAN's structures, in the DFT code (14 atoms): 28 s on 16 vCPUs (AMD EPYC).", "LDA search for the perfect crystal's volume, in the DFT code (2 atoms): 4 s on 8 vCPUs (AMD EPYC).", "LDA single points on r²SCAN's structures, in the DFT code (14 atoms): 25 s on 16 vCPUs (AMD EPYC)."]}